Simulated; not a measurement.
{"material": "amorphous Si₈₅Ti₁₀Sc₅ oxide", "family": "silicate, aluminate and oxynitride glasses", "design": {"Al": 0, "Mg": 0, "Sr": 0, "La": 0, "Y": 0, "Sc": 5, "Ta": 0, "Ti": 10, "nitrogen": 0}, "nominal_atomic_percent": {"Si": 28.57, "Ti": 3.36, "Sc": 1.68, "O": 66.39}, "method": "One small cell of this glass, which a learned potential quenched from the melt. r²SCAN in the DFT code relaxed the atoms without spin, in a cell whose volume the potential had set, and HSE06 was run on the result. A gap lies between a cell's highest filled and lowest empty levels at Γ, so tail and defect states count. The formation energy is from the elements' crystals and O₂ and N₂ molecules, with no correction. The quench is many orders of magnitude faster than any real melt's, and the glass has no hydrogen or pores, so a deposited film may be denser or lighter. This composition may crystallise or unmix when it is really melted.", "check_against_measurements": "None of these values has been checked against measurements.", "atoms_in_the_cell": {"O": 53, "Sc": 2, "Si": 22, "Ti": 3}, "shows_crystalline_order": false, "formation_energy_ev_per_atom": -2.984, "r2scan_gap_ev": 3.501, "hse06_gap_ev": 4.823, "relaxation": {"converged": true, "steps": 5, "energy_change_ev": -0.096, "largest_force_left_ev_per_angstrom": 0.048}, "structure_from_the_learned_potential": {"cubic_cell_side_angstrom": 10.685, "positions_angstrom": {"O": [[8.992, 3.844, 4.788], [5.625, 7.364, 3.636], [3.834, 7.194, 7.502], [1.369, 7.388, 6.861], [7.205, 3.283, 8.76], [5.422, 4.093, 10.524], [5.34, 0.395, 8.029], [5.349, 0.713, 5.33], [0.528, 2.62, 0.957], [2.559, 4.904, 7.83], [5.877, 1.069, 2.682], [0.376, 8.63, 9.529], [2.549, 9.342, 8.275], [9.175, 1.026, 4.705], [9.793, 6.825, 7.929], [8.707, 2.582, 0.119], [9.529, 2.062, 8.433], [10.166, 6.954, 5.152], [0.086, 0.558, 6.787], [2.818, 9.12, 5.631], [4.248, 2.613, 4.092], [6.94, 2.637, 4.378], [1.248, 2.712, 7.867], [2.761, 1.184, 1.482], [0.964, 0.539, 9.281], [1.877, 2.981, 3.132], [0.336, 4.927, 6.58], [2.332, 3.435, 5.642], [4.531, 5.633, 1.804], [7.108, 5.978, 5.811], [2.262, 9.618, 0.278], [7.572, 0.659, 9.414], [7.033, 5.923, 9.374], [3.684, 5.918, 9.952], [5.899, 9.079, 6.379], [2.123, 9.715, 2.997], [6.639, 7.047, 1.182], [9.185, 9.323, 7.708], [5.143, 4.878, 8.014], [2.22, 0.9, 4.792], [6.143, 9.028, 9.49], [8.718, 8.109, 10.104], [7.101, 9.762, 1.484], [7.574, 0.483, 6.664], [2.926, 3.771, 0.792], [4.393, 9.77, 1.856], [5.4, 0.57, 0.071], [9.065, 2.495, 2.579], [9.716, 8.239, 2.762], [0.337, 9.486, 4.811], [8.539, 8.969, 5.023], [6.886, 5.187, 3.043], [9.839, 0.359, 1.168]], "Sc": [[8.993, 9.311, 1.269], [6.725, 7.855, 5.19]], "Si": [[2.032, 2.637, 1.552], [9.738, 1.959, 1.206], [0.297, 1.448, 8.1], [6.239, 4.509, 9.165], [6.033, 10.653, 6.603], [2.651, 2.437, 4.438], [3.808, 5.766, 8.307], [5.573, 1.712, 4.109], [8.22, 2.145, 9.34], [1.902, 9.998, 4.586], [5.866, 6.336, 2.439], [1.597, 3.977, 6.959], [9.91, 8.353, 4.34], [8.653, 2.384, 4.11], [2.859, 10.249, 1.643], [4.101, 4.837, 0.454], [0.051, 6.507, 6.623], [1.567, 9.739, 9.507], [6.091, 10.671, 9.411], [2.689, 8.289, 7.045], [9.696, 8.236, 8.749], [5.744, 10.606, 1.539]], "Ti": [[9.189, 10.494, 6.186], [6.939, 7.535, 10.176], [7.37, 4.664, 4.696]]}}, "structure_relaxed_by_dft": {"cubic_cell_side_angstrom": 10.685, "positions_angstrom": {"O": [[8.946, 3.892, 4.751], [5.671, 7.46, 3.568], [3.83, 7.186, 7.515], [1.351, 7.412, 6.903], [7.202, 3.286, 8.784], [5.45, 4.149, 10.553], [5.343, 0.386, 8.025], [5.348, 0.655, 5.319], [0.547, 2.608, 0.958], [2.555, 4.906, 7.807], [5.872, 1.027, 2.681], [0.382, 8.641, 9.526], [2.568, 9.346, 8.301], [9.211, 1.088, 4.76], [9.777, 6.832, 7.934], [8.72, 2.574, 0.131], [9.521, 2.042, 8.435], [10.159, 6.98, 5.173], [0.118, 0.549, 6.799], [2.839, 9.121, 5.662], [4.26, 2.601, 4.113], [6.939, 2.601, 4.378], [1.235, 2.725, 7.885], [2.759, 1.162, 1.516], [0.97, 0.545, 9.297], [1.886, 2.973, 3.137], [0.328, 4.934, 6.572], [2.314, 3.422, 5.639], [4.468, 5.687, 1.809], [7.115, 5.981, 5.707], [2.26, 9.612, 0.291], [7.561, 0.662, 9.421], [7.0, 5.96, 9.291], [3.666, 5.899, 9.942], [5.905, 9.043, 6.399], [2.144, 9.682, 3.013], [6.588, 7.039, 1.116], [9.202, 9.333, 7.708], [5.123, 4.843, 8.014], [2.245, 0.882, 4.787], [6.14, 9.027, 9.481], [8.725, 8.127, 10.105], [7.121, 9.747, 1.48], [7.56, 0.467, 6.658], [2.956, 3.748, 0.805], [4.399, 9.736, 1.848], [5.397, 0.556, 0.068], [9.084, 2.497, 2.585], [9.726, 8.252, 2.78], [0.359, 9.487, 4.833], [8.544, 8.999, 5.021], [6.795, 5.173, 2.989], [9.854, 0.356, 1.183]], "Sc": [[9.018, 9.321, 1.282], [6.748, 7.878, 5.151]], "Si": [[2.046, 2.625, 1.561], [9.755, 1.961, 1.216], [0.299, 1.443, 8.113], [6.235, 4.52, 9.167], [6.026, 10.62, 6.608], [2.659, 2.421, 4.44], [3.798, 5.754, 8.306], [5.578, 1.675, 4.11], [8.218, 2.141, 9.355], [1.921, 9.98, 4.599], [5.827, 6.38, 2.405], [1.579, 3.978, 6.955], [9.92, 8.375, 4.353], [8.666, 2.407, 4.116], [2.866, 10.229, 1.659], [4.095, 4.851, 0.462], [0.039, 6.52, 6.635], [1.572, 9.742, 9.521], [6.089, 10.663, 9.41], [2.688, 8.289, 7.073], [9.704, 8.247, 8.747], [5.747, 10.577, 1.526]], "Ti": [[9.189, 10.518, 6.205], [6.954, 7.543, 10.145], [7.3, 4.647, 4.63]]}}, "run_times": ["a learned potential's quench at 7 K/ps in LAMMPS, 4 melts to a run, 4 runs (399 to 401 atoms): 4,382 to 4,524 s each on 4 vCPUs (AMD EPYC).", "a learned potential's quench of 6 small cells in LAMMPS (80 atoms): 220 s on 4 vCPUs (AMD EPYC).", "r²SCAN relaxation, 6 runs (80 atoms): 37 to 111 s each on 16 vCPUs (AMD EPYC, Intel Xeon).", "r²SCAN single point, 6 runs (80 atoms): 6 to 10 s each on 16 vCPUs (AMD EPYC, Intel Xeon).", "HSE06 single point, 6 runs (80 atoms): 12 to 37 s each on 16 vCPUs (AMD EPYC, Intel Xeon)."]}